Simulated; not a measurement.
{"series": "Ordered monolayers: R = dodecyl; bare ZrN(100); 3.82 molecules per nm²", "what_changes": "the head", "about": "These values are gathered from the members' own records, and the series may have further members that aren't given here. A pair of members is compared in the methods that have both. The methods disagree on it if two put it in opposite orders, each by more than any stated margin, and it's otherwise too close to tell if one is within that margin. Signs are counted likewise. A percentage is null where the mean size is within the margin. Agreement between methods doesn't show that they're right.", "quantities": [{"quantity": "the energy of the equation, per molecule, in eV", "methods_and_checks": ["Plane-wave PAW DFT in VASP 6.6.1, at 0 K with no vibrations. rev-vdW-DF2 relaxed the structures, and r²SCAN+rVV10, optB88-vdW and BEEF-vdW are single points on those. This slab is thin: with four more planes, one layer's change of work function went from 0.13 to 0.28 eV, and the energy moved by at most 0.05 eV (4%). These calculations missed our marks against measured monolayers, as their changes of work function are off by 69 to 87%, mostly too negative, and their energies are unchecked. A second, harder search of 55 random layers found a packing over 0.1 eV lower for 3 of them, by up to 0.3 eV (16%). It moved their changes of work function, which depend strongly on the packing, by about 0.14 eV (12%) on average, and by up to 1.6 eV."], "members": [{"member": "R–COOH → RCOO* + ½ H₂", "rev-vdW-DF2": -3.86, "r²SCAN+rVV10": -4.11, "optB88-vdW": -4.45, "BEEF-vdW": -3.62}, {"member": "R–NH₂ → RNH₂*", "rev-vdW-DF2": -1.9, "r²SCAN+rVV10": -2.02, "optB88-vdW": -2.35, "BEEF-vdW": -1.4}, {"member": "R–PO(OH)₂ → RPO₃H* + ½ H₂", "rev-vdW-DF2": -4.79, "r²SCAN+rVV10": -5.13, "optB88-vdW": -5.44, "BEEF-vdW": -4.3}, {"member": "R–SH → RS* + ½ H₂", "rev-vdW-DF2": -2.86, "r²SCAN+rVV10": -3.1, "optB88-vdW": -3.37, "BEEF-vdW": -2.38}], "agreement": {"margin": 0.1, "all methods": {"on_each_member's_sign": {"agree": 4, "disagree": 0}, "on_each_pair's_order": {"agree": 6, "disagree": 0}}, "r²SCAN+rVV10 against rev-vdW-DF2": {"on_each_member's_sign": {"agree": 4, "disagree": 0}, "on_each_pair's_order": {"agree": 6, "disagree": 0}, "mean_difference": -0.238, "mean_absolute_difference_as_percent_of_the_mean_size": 7.1, "mean_absolute_difference_in_changes_between_members_as_percent_of_their_mean_size": 6.9}, "optB88-vdW against rev-vdW-DF2": {"on_each_member's_sign": {"agree": 4, "disagree": 0}, "on_each_pair's_order": {"agree": 6, "disagree": 0}, "mean_difference": -0.55, "mean_absolute_difference_as_percent_of_the_mean_size": 16.4, "mean_absolute_difference_in_changes_between_members_as_percent_of_their_mean_size": 7.0}, "BEEF-vdW against rev-vdW-DF2": {"on_each_member's_sign": {"agree": 4, "disagree": 0}, "on_each_pair's_order": {"agree": 6, "disagree": 0}, "mean_difference": 0.427, "mean_absolute_difference_as_percent_of_the_mean_size": 12.8, "mean_absolute_difference_in_changes_between_members_as_percent_of_their_mean_size": 8.2}}}, {"quantity": "the change of work function, in eV"}]}